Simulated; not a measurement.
{"formula": "La4Al3Sn", "space_group": "Pmm2", "property": "magnetic ground state among collinear orders", "method": {"name": "r²SCAN", "program": "dft", "known_error": "On metals with no moment on V to Ni or in an f shell in our tests, it told rightly whether a magnet has a net moment or is an antiferromagnet in 4 of 7, gave moments to 7 of 18 that have no magnetic order, and made weak magnets' moments several times too large. Its competing phases and elements may have used any of our builds. Put on one zero, their energies agreed within 0.13 meV per atom in nine of ten, but about one magnetic run in fifty ended in another state."}, "notes": ["The moments are spins alone, and a site's is that within a sphere whose radius is about 0.4 of its atom's shortest bond.", "A label such as La1 counts that element's sites, in the structure's order.", "The values with spin–orbit coupling rest on a further run, with no atom moved and the spins started along c. All the others leave it out.", "r²SCAN can give a metal moments that are too large, or that the real one lacks, and can choose the wrong order."], "caution": "Some of these results are doubtful; see the notes after them.", "structure": {"cell": {"a": 4.378, "b": 4.719, "c": 11.853}, "sites": [["La", "1a", 0, 0, 0], ["La", "1b", 0, 0.5, 0.4948], ["La", "1c", 0.5, 0, 0.7109], ["La", "1d", 0.5, 0.5, 0.2177], ["Al", "1a", 0, 0, 0.2901], ["Al", "1b", 0, 0.5, 0.7821], ["Al", "1c", 0.5, 0, 0.4212], ["Sn", "1d", 0.5, 0.5, 0.9264]], "relaxed_in": "r²SCAN", "starting_structure": "a guess, made by putting other elements into a known structure and scaling its cell"}, "values": {"magnetic_order": "antiferromagnetic", "kind_of_order_is_decided_in_this_method": true, "net_moment_μB_per_formula_unit": 0.0, "site_moments_μB": {"La1": [0.19, -0.19], "La2": [0.05, -0.05], "La3": [0.09, -0.09], "La4": [0.19, -0.19], "Al1": [0.03, -0.03]}, "with_spin_orbit": {"sizes_of_spin_moments_μB": {"La": {"from": 0.05, "to": 0.19}}}, "without_it_on_the_same_k_points": {"sizes_of_spin_moments_μB": {"La": {"from": 0.05, "to": 0.19}}}, "list_of_orders": [{"order": "the ground state's order (spins opposed in all of the La1–La4 pairs at 9.80 Å)", "energy_meV_per_magnetic_atom": -4.4}, {"order": "spins opposed in half of the La1–La4 pairs at 9.80 Å", "energy_meV_per_magnetic_atom": -1.9}, {"order": "parallel spins (0.2 μB on only half of the La)", "energy_meV_per_magnetic_atom": 0}, {"order": "no moments", "energy_meV_per_magnetic_atom": 38}]}, "ground_state": {"method": "r²SCAN", "program": "dft", "energy_above_hull_meV_per_atom": 48}, "notes_on_the_results": {"notes": ["By their coarse meshes of k-points, the list's energies can be several meV off.", "Spins are parallel out to 9.44 Å, and opposed in all of the La1–La4 pairs at 9.82 Å and in none of the La1–La1 pairs at 9.95 Å. The spins form (001) layers 2.6 to 9.3 Å apart, two up and two down.", "This is the lowest state found from ten collinear starts. The list's distances and energies, per magnetic atom, are from rougher runs with fewer k-points, on the structure relaxed from parallel spins. With the two compared states relaxed and with the full k-points, this state lies 5.7 meV per magnetic atom below parallel spins. The atoms that count as magnetic here are half of the La."]}}